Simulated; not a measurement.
{"reaction": "Ta(CH3)3Cl2 + Al(CH3)3 → Ta(CH3)4Cl + Al(CH3)2Cl", "what": "Exchange of ligands in the gas: Cl on Ta changes places with CH3 on the Al of Al(CH3)3.", "about": "One reaction of two uncharged molecules in the gas. The first is a precursor for atomic layer or chemical vapour deposition, a fragment of one or the product of its earlier exchanges, and the other a co-reactant, etchant, by-product or radical that it may meet. Such reactions run where doses overlap, and are only analogues of those on a surface. The reaction was listed by rule, so the same pair may react faster in another way, and its molecules may never have been made. Each is taken as a monomer, though some, such as BH3 and many of Al's, dimerise. Formulas show which atoms are joined, and no multiple bonds.", "method": {"program": "PySCF 2.15.1, in Gaussian basis sets with density fitting. Elements beyond Kr have scalar-relativistic core potentials, and lighter ones no relativity.", "search": "The learned potential OrbMol-v2 searched each molecule's shapes, conformers and spins. It sought the path from random guesses with the bonds half made, and by drawing the free molecules together, and followed each saddle down on both sides. Isomers of one complex are taken to interconvert freely.", "structures": "The lowest few forms of each molecule and the lowest path's saddles were relaxed in ωB97X-D3(BJ), in def2-TZVP with def2-SVP on C and H. So were that path's intermediates, and the reactants' complex and the deepest one where the potential binds them by over 34 kJ/mol, in one whole spin. That functional also gave the harmonic vibrations (by finite differences), the dipoles, the Mayer bond orders and the Hirshfeld charges, whose free atoms are spherical, spin-restricted Hartree–Fock ones.", "energies": "Single points on those structures in def2-TZVPD, with no counterpoise correction. ωB97M-V is the main method, and each molecule has the spin that is lowest in it. Open shells are unrestricted, and so is a singlet saddle, pair's complex or molecule with a partly filled d shell, where ωB97X-D3(BJ) finds that lower. Those states were tested for stability only in that functional, from which the others start. The d⁰ molecules of Cr, Ru and Os were tested too, unless a doubt says otherwise, but are taken as open shells only where all four functionals prefer that by 8 kJ/mol or more, since exact exchange favours it. Other singlet molecules are restricted and untested. r²SCAN has no exact exchange, and usually puts barriers too low. Spin–orbit coupling is left out, but for the levels of free O, OH and halogen atoms, which are from separate first-order PBE0 runs in our DFT code.", "CCSD(T)": "On restricted Hartree–Fock orbitals with a frozen core, in def2-TZVPP, plus MP2's change on going to def2-QZVPP. It isn't extrapolated to a complete basis. Transition metals' outer s and p shells, and the d shells of Ga to Br and In to I, are correlated in these valence bases with no counterpoise correction, which overbinds their saddles and complexes (by up to 26 kJ/mol, or 39%, in a few tests in MP2).", "thermal_terms": "Ideal gases at 1 bar, of rigid rotors with unscaled harmonic vibrations, each in one conformer. The entropy of modes under about 100 cm⁻¹ is damped by Grimme's formula. All the methods share these terms.", "rates": "Transition-state theory from the free reactants over each saddle, with Eckart's tunnelling. That is in series with their meeting, as hard spheres 5 Å across, and with the products' parting, by detailed balance with such a meeting (or for a single product, with its falling apart at kT/h). They're forward rates, in the limit of high pressure, with any complex in a steady state. An error of 10 kJ/mol changes one eightfold at 300 °C. The shared entropies' error can be tenfold too, and isn't in the spread."}, "known_errors": ["Against measurements on small molecules, ωB97M-V missed three of our five marks. Its reaction enthalpies are off by 7 kJ/mol on average (8%) in 27 cases with no transition metal, which passed, and by 20 (24%) in 14 with one, which missed. Its 16 rates of abstraction are off threefold on average, which passed. Its 12 other rates are off twentyfold, and their changes between like cases by 106%, which missed. The worst are its only two of transition metals: Ti(NMe2)4 with NH3 is ten million times too slow, for no known reason, and Fe(CO)4 with H2, which changes spin, 20,000 times too fast. Its 20 activation energies are off by 7 kJ/mol (42%), which missed. In that order CCSD(T), which lacks that Ti case, is off by 6%, 16%, elevenfold, eightfold and 21%. Four more cases have no calculated rate. Nearly all the rates are of silanes and germanes, and none is of Mo, W, Ru, Rh or Ir, nor of an exchange between centres, a silylation, an addition to an oxo or a transfer of O.", "In 47 random cases with a rate, most of them small, a separate search from other random starts gave one over ten times higher in 1 (2%), by 300,000 times, and over ten times lower in 2.", "DFT refines only the potential's lowest saddle for a stage, unless that fails. "], "molecules": {"Ta(CH3)3Cl2": {"spin": "singlet", "reacting_bonds": ["Ta–Cl 2.33 Å, order 1.11"], "charges_e": ["Ta +0.68"], "dipole_D": 0.05, "symmetry_number": 6}, "Al(CH3)3": {"spin": "singlet", "reacting_bonds": ["Al–C 1.96 Å, order 1.05"], "dipole_D": 0.01, "symmetry_number": 6}, "Ta(CH3)4Cl": {"spin": "singlet", "reacting_bonds": ["Ta–C 2.15 Å, order 1.10"], "charges_e": ["Ta +0.72"], "dipole_D": 1.92, "symmetry_number": 1}, "Al(CH3)2Cl": {"spin": "singlet", "reacting_bonds": ["Al–Cl 2.11 Å, order 1.14"], "charges_e": ["Al +0.58"], "dipole_D": 2.18, "symmetry_number": 2}}, "reaction_enthalpy_at_298_K_kJ_mol": {"ωB97M-V": 20.0, "PW6B95-D3(BJ)": 26.6, "PBE0-D3(BJ)": 25.6, "r²SCAN-D4": 26.1, "CCSD(T)": 23.2, "range": "6.6 kJ/mol, 27% of their mean size", "signs": "agree"}, "of_which_zero_point_kJ_mol": -0.6, "reaction_entropy_at_298_K_J_mol_K": 20.7, "ωB97M-V_reaction_free_energy_at_1_bar_kJ_mol": {"100 °C": 12.0, "200 °C": 9.3, "300 °C": 6.5, "400 °C": 3.7}, "paths": [{"whole_spin": "singlet", "tries": 128, "path": "The lowest that one search found. A lower one may exist.", "another_search": "Those tries were in two searches, of which the other gave a path that DFT didn't confirm whole.", "stages": [{"no_barrier": "On the potential the free reactants can fall together into the products' complex with no barrier. ωB97X-D3(BJ) single points at 17 places on that approach, from +28 to -52 kJ/mol over those molecules in their lowest spins, show none over 4 kJ/mol, though one between two of them wouldn't show, and that functional and basis tend to bind more than ωB97M-V does."}], "lowest_complexes_found": [{"what": "the products' complex", "enthalpy_over_the_free_reactants_at_298_K_kJ_mol": {"ωB97M-V": -68.3, "PW6B95-D3(BJ)": -65.7, "PBE0-D3(BJ)": -62.2, "r²SCAN-D4": -57.2, "range": "11.1 kJ/mol, 18% of their mean size", "signs": "agree"}, "entropy_at_298_K_J_mol_K": -194.7, "parting": ["Ta–Cl 2.61 Å, order 0.48", "Al–C 3.82 Å, order 0.00"], "forming": ["Ta–C 2.17 Å, order 1.14", "Al–Cl 2.27 Å, order 0.66"], "other_bonds_between_the_two": ["Cl–Al 2.27 Å, order 0.66"], "charge_on_the_first_reactants_atoms_e": 0.11}]}], "rates": {"no_saddle": "The methods enter only by the reaction's free energy, so their agreement says nothing of the rate's error.", "°C": [100, 200, 300, 400], "log10_rate_constant_cm3_per_molecule_and_s": {"ωB97M-V": [-11.3, -10.6, -10.2, -9.9], "PW6B95-D3(BJ)": [-12.2, -11.3, -10.7, -10.3], "PBE0-D3(BJ)": [-12.0, -11.2, -10.6, -10.2], "r²SCAN-D4": [-12.1, -11.2, -10.7, -10.3], "CCSD(T)": [-11.7, -10.9, -10.4, -10.1], "range": [0.9, 0.7, 0.5, 0.4]}, "ωB97M-V_log10_chance_per_collision": [-1.7, -1.1, -0.7, -0.5], "ωB97M-V_limited_at_300_°C_by": "the products' parting, so this is only a ceiling, and the need to line up can make the real rate far lower"}, "run_times": ["search over shapes, conformers and spins, with the learned potential OrbMol-v2, 4 runs (10 to 18 atoms): 26 to 51 s each on 4 vCPUs (AMD EPYC).", "ωB97X-D3(BJ) relaxations and vibrations, and single points in four functionals, in PySCF, 2 runs (15 to 18 atoms): 556 to 584 s each on 8 vCPUs (AMD EPYC).", "ωB97X-D3(BJ) relaxations and vibrations, and single points in four functionals, in PySCF, 2 runs (10 to 13 atoms): 141 to 320 s each on 4 vCPUs (AMD EPYC).", "search for a reaction's path, with the learned potential OrbMol-v2, 2 runs (28 atoms): 807 to 1,290 s each on 16 vCPUs (AMD EPYC, Intel Xeon).", "ωB97X-D3(BJ) saddle search and vibrations, and single points in four functionals, in PySCF (28 atoms): 12,155 s on 16 vCPUs (AMD EPYC).", "ωB97X-D3(BJ) relaxation of a complex, its vibrations, and single points in four functionals, in PySCF, 4 runs (28 atoms): 2,367 to 3,449 s each on 16 vCPUs (AMD EPYC, Intel Xeon).", "ωB97X-D3(BJ) single points along a path, in PySCF (28 atoms): 409 s on 16 vCPUs (AMD EPYC).", "CCSD(T) in a triple-zeta basis, and MP2 in that and a quadruple-zeta one, in PySCF, 2 runs (15 to 18 atoms): 2,166 to 2,307 s each on 16 vCPUs (AMD EPYC).", "CCSD(T) in a triple-zeta basis, and MP2 in that and a quadruple-zeta one, in PySCF, 2 runs (10 to 13 atoms): 167 to 398 s each on 8 vCPUs (AMD EPYC)."]}